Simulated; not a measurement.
{"formula": "SrRh2(SeO3)4", "space_group": "P2/m", "property": "elastic stiffness", "method": {"name": "r²SCAN, from the stresses under strains of about 1% with the atoms relaxed, at 0 K", "program": "dft", "known_error": "In our tests of r²SCAN on semiconductors and insulators without moments, the bulk modulus was typically 6% from the measured one (167 crystals), and the shear modulus 4%, mostly too high (57)."}, "notes": ["The constants are the independent ones, in Voigt's notation, with x along a and y in the plane of a and b.", "The first three moduli are a polycrystal's, as Hill's means of Reuss's and Voigt's bounds, and they give the sound speeds and the Debye temperature. The hydrostatic bulk modulus is a single crystal's, in the limit of zero pressure. The minimum conductivity is Cahill's estimate of what vibrations alone would carry in the same solid fully disordered, at high temperature, and isn't the crystal's.", "An elastically stable crystal can still have unstable vibrations.", "The remaining notes are on the crystal's structure and ground state.", "In our tests on compounds of Rh, Ir, Pd, Pt or Au with oxygen or a halogen, the gap in r²SCAN was typically 30 to 50% narrower than HSE06's, which may itself be too wide."], "values": {"bulk_modulus_GPa": 64.6, "shear_modulus_GPa": 34.7, "young_modulus_GPa": 88.3, "poisson_ratio": 0.27, "elastically_stable": true, "elastic_constants_GPa": {"C11": 94.4, "C12": 42.1, "C13": 31.8, "C22": 190, "C23": 48.0, "C33": 91.1, "C44": 31.1, "C55": 45.4, "C66": 23.3, "C15": -10.3, "C25": 3.9, "C35": 4.5, "C46": -0.6}, "density_g_per_cm3": 5.01, "hydrostatic_bulk_modulus_GPa": 60.4, "bulk_modulus_bounds_GPa": [60.4, 68.8], "shear_modulus_bounds_GPa": [32.5, 36.9], "universal_anisotropy_index": 0.81, "bulk_over_shear_modulus": 1.86, "young_moduli_along_x_y_z_GPa": [76.2, 157, 72.8], "linear_compressibilities_along_x_y_z_per_TPa": [7.4, 1.72, 7.45], "longitudinal_sound_speed_km_per_s": 4.7, "transverse_sound_speed_km_per_s": 2.63, "mean_sound_speed_km_per_s": 2.93, "debye_temperature_K": 362, "minimum_lattice_thermal_conductivity_W_per_m_K": 0.96}, "structure": {"cell": {"a": 7.026, "b": 5.383, "c": 7.021, "beta": 91.63}, "sites": [["Sr", "1a", 0, 0, 0], ["Rh", "1c", 0, 0, 0.5], ["Rh", "1e", 0.5, 0.5, 0], ["Se", "2m", 0.4176, 0, 0.7746], ["Se", "2n", 0.213, 0.5, 0.3995], ["O", "2m", 0.2829, 0, 0.5702], ["O", "2n", 0.4144, 0.5, 0.2734], ["O", "4o", 0.0785, 0.2587, 0.3026], ["O", "4o", 0.314, 0.2335, 0.9071]], "relaxed_in": "r²SCAN", "starting_structure": "a guess, made by putting other elements into another crystal's structure, and relaxing or resizing it with learned potentials"}, "ground_state": {"method": "r²SCAN", "program": "dft", "energy_above_hull_meV_per_atom": 0, "magnetic_order": "none"}, "run_times": {"this_property": ["r²SCAN relaxation in a fixed cell for the elastic constants, 9 runs (19 atoms, 72 k-points): from 10 s (2 steps) to 33 s (7 steps) on 16 vCPUs (AMD EPYC), summing to 3.3 min."]}}